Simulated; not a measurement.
{"formula": "Ac(OH)2Br", "space_group": "P2_1/m", "property": "effective masses", "method": {"name": "r²SCAN without spin–orbit coupling or phonons, as the bare bands' conductivity masses, averaged over each edge's carriers at 300 K", "program": "The DFT code and BoltzTraP2 26.3.1", "known_error": "In our tests against HSE06 with spin–orbit coupling, r²SCAN's mean masses were 8% off for the electrons of 12 semiconductors and 13% off for the holes of nine, which were mostly too light."}, "notes": ["A carrier's mass is the harmonic mean over directions.", "The distance to the next band is the least at one k-point, among the states within 0.1 eV of the edge.", "Spin–orbit coupling on its heavy atoms can change the masses markedly.", "The remaining notes are on the crystal's structure and ground state.", "The gap in r²SCAN is typically 20 to 30% too narrow, by our tests.", "With spin–orbit coupling a gap in r²SCAN is usually too narrow, so it needn't be nearer the real one than the gap without."], "values": {"electron_mass_mₑ": 0.34, "electron_masses_by_direction_mₑ": {"at 18° from the normal to the bc plane": 0.35, "across that direction": 0.34}, "electron_density_of_states_mass_mₑ": 0.34, "effective_density_of_conduction_states_at_300_K_per_cm3": 4.9e+18, "conduction_bottom_at": "Γ", "distance_to_the_next_conduction_band_eV": 0.27, "hole_mass_mₑ": 1.9, "hole_masses_by_direction_mₑ": {"at 8° from a": 1.7, "along b": 1.7, "at 8° from the normal to the ab plane": 2.7}, "hole_density_of_states_mass_mₑ": 2.4, "effective_density_of_valence_states_at_300_K_per_cm3": 9.3e+19, "valence_top_at": "Γ", "distance_to_the_next_valence_band_eV": 0.0}, "structure": {"cell": {"a": 6.584, "b": 4.197, "c": 7.353, "beta": 113.93}, "sites": [["Ac", "2e", 0.1876, 0.25, 0.371], ["O", "2e", 0.0731, 0.25, 0.6621], ["O", "2e", 0.604, 0.25, 0.4255], ["H", "2e", 0.1936, 0.25, 0.7928], ["H", "2e", 0.6054, 0.25, 0.2946], ["Br", "2e", 0.7301, 0.25, 0.9427]], "relaxed_in": "r²SCAN", "starting_structure": "a guess, made by putting other elements into another crystal's structure, and relaxing or resizing it with learned potentials"}, "ground_state": {"method": "r²SCAN", "program": "dft", "energy_above_hull_meV_per_atom": 0, "magnetic_order": "none"}, "run_times": {"this_property": ["r²SCAN single point with band energies (12 atoms, 48 k-points, bands at 84 k-points): 12 s on 4 vCPUs (AMD EPYC).", "r²SCAN single point with band energies, 4 runs (12 atoms, 48 k-points): from 10 s (bands at 260 k-points) to 19 s (bands at 320 k-points) on 16 vCPUs, summing to 56 s.", "BoltzTraP2, band interpolation and Boltzmann transport (12 atoms, 4 bands, 601 irreducible k-points): 6 s on 4 vCPUs (AMD EPYC).", "Together these used 16 vCPU-minutes."]}}